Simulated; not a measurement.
{"series": "Wet etching of Si(OH)₂F–OSi(OH)₃ by HF₂⁻", "what_changes": "the number of explicit waters", "about": "These values are gathered from the members' own records, and the series may have further members that aren't given here. A pair of members is compared in the methods that have both. The methods disagree on it if two put it in opposite orders, each by more than any stated margin, and it's otherwise too close to tell if one is within that margin. Signs are counted likewise. A percentage is null where the mean size is within the margin. Agreement between methods doesn't show that they're right.", "quantities": [{"quantity": "the free-energy barrier at 25 °C, in kJ/mol, as the largest rise from the separate reactants, their complex or an intermediate", "methods_and_checks": ["Each cluster is a free molecule, whose name gives the bond that breaks after a dash, or as atoms 1 and 2 of its SMILES, and one step's rate isn't a film's etch rate. The functionals' values are def2-TZVPD single points by PySCF 2.15.1, in SMD water unless another continuum is named, on B3LYP-D4's structures, which a learned potential proposed, and with B3LYP-D4's vibrations. Any CCSD(T) is Psi4 1.11's DLPNO, with MP2's correction to the basis limit and ωB97M-V's solvation. The separate reactants are the cluster alone, and the etchant with its waters, each at 1 mol/L but for water, which is pure. Every method's barrier is along the path whose top is the lowest found by ωB97M-V, though it may start from a minimum beside that path, and every method's highest free energy is on that same path, which needn't be the lowest by the other methods. These calculations missed their check against measurements. ωB97M-V's barriers are 13 kJ/mol (17%) off on average for molecules in water, and order 49 of 53 clearly different pairs rightly, but its differences are about as far off as the measured ones are large. Against films' etch rates it's 27 kJ/mol (30%) off for Si, Ge and their compounds, and 44 (54%) too low for metals' oxides. It orders only 24 of 35 clear pairs of films rightly, and wrongly makes nitride faster than silica in dilute HF, and Ge slower than Si in H₂O₂.", {"for": ["no further water molecules", "1 further water molecule"], "about": "The continuum alone hydrates a small ion too weakly, so with few waters the separate reactants lie too high, by tens of kJ/mol where there are none, and the levels above them are too low. The barrier can still be much higher, with so little water to carry a proton or hydrate the group that leaves."}], "members": [{"member": "no further water molecules", "note": "Associative.", "ωB97M-V": 37.7, "PBE0-D3(BJ)": 42.5, "r²SCAN-D4": 37.3, "LC-ωPBE-D3(BJ)": 40.1, "CCSD(T)": 39.4, "ωB97M-V in C-PCM": 37.4}, {"member": "1 further water molecule", "note": "Associative.", "ωB97M-V": 38.2, "PBE0-D3(BJ)": 45.8, "r²SCAN-D4": 38.2, "LC-ωPBE-D3(BJ)": 40.7, "CCSD(T)": 38.6, "ωB97M-V in C-PCM": 40.1}, {"member": "2 further water molecules", "note": "Associative.", "ωB97M-V": 38.4, "PBE0-D3(BJ)": 48.1, "r²SCAN-D4": 41.7, "LC-ωPBE-D3(BJ)": 44.3, "ωB97M-V in C-PCM": 40.5}, {"member": "3 further water molecules", "note": "Associative.", "ωB97M-V": 41.5, "PBE0-D3(BJ)": 49.7, "r²SCAN-D4": 45.7, "LC-ωPBE-D3(BJ)": 52.4, "CCSD(T)": 50.0, "ωB97M-V in C-PCM": 39.6}, {"member": "4 further water molecules", "note": "Associative. Its record lists a doubt.", "ωB97M-V": 37.9, "PBE0-D3(BJ)": 48.2, "r²SCAN-D4": 42.6, "LC-ωPBE-D3(BJ)": 47.6}, {"member": "6 further water molecules", "note": "Associative.", "ωB97M-V": 34.7, "PBE0-D3(BJ)": 50.4, "r²SCAN-D4": 43.1, "LC-ωPBE-D3(BJ)": 43.7, "ωB97M-V in C-PCM": 35.9}]}, {"quantity": "the path's highest free energy above the separate reactants at 25 °C, in kJ/mol", "methods_and_checks": ["Each cluster is a free molecule, whose name gives the bond that breaks after a dash, or as atoms 1 and 2 of its SMILES, and one step's rate isn't a film's etch rate. The functionals' values are def2-TZVPD single points by PySCF 2.15.1, in SMD water unless another continuum is named, on B3LYP-D4's structures, which a learned potential proposed, and with B3LYP-D4's vibrations. Any CCSD(T) is Psi4 1.11's DLPNO, with MP2's correction to the basis limit and ωB97M-V's solvation. The separate reactants are the cluster alone, and the etchant with its waters, each at 1 mol/L but for water, which is pure. Every method's barrier is along the path whose top is the lowest found by ωB97M-V, though it may start from a minimum beside that path, and every method's highest free energy is on that same path, which needn't be the lowest by the other methods. These calculations missed their check against measurements. ωB97M-V's barriers are 13 kJ/mol (17%) off on average for molecules in water, and order 49 of 53 clearly different pairs rightly, but its differences are about as far off as the measured ones are large. Against films' etch rates it's 27 kJ/mol (30%) off for Si, Ge and their compounds, and 44 (54%) too low for metals' oxides. It orders only 24 of 35 clear pairs of films rightly, and wrongly makes nitride faster than silica in dilute HF, and Ge slower than Si in H₂O₂.", {"for": ["no further water molecules", "1 further water molecule"], "about": "The continuum alone hydrates a small ion too weakly, so with few waters the separate reactants lie too high, by tens of kJ/mol where there are none, and the levels above them are too low. The barrier can still be much higher, with so little water to carry a proton or hydrate the group that leaves."}], "members": [{"member": "no further water molecules", "ωB97M-V": 20.9, "PBE0-D3(BJ)": 25.2, "r²SCAN-D4": 12.6, "LC-ωPBE-D3(BJ)": 31.3, "CCSD(T)": 22.8, "ωB97M-V in C-PCM": 21.8}, {"member": "1 further water molecule", "ωB97M-V": 29.1, "PBE0-D3(BJ)": 31.7, "r²SCAN-D4": 18.6, "LC-ωPBE-D3(BJ)": 38.3, "CCSD(T)": 31.8, "ωB97M-V in C-PCM": 28.8}, {"member": "2 further water molecules", "ωB97M-V": 34.9, "PBE0-D3(BJ)": 38.3, "r²SCAN-D4": 24.9, "LC-ωPBE-D3(BJ)": 44.3, "ωB97M-V in C-PCM": 34.6}, {"member": "3 further water molecules", "ωB97M-V": 41.5, "PBE0-D3(BJ)": 40.8, "r²SCAN-D4": 29.4, "LC-ωPBE-D3(BJ)": 52.4, "CCSD(T)": 50.0, "ωB97M-V in C-PCM": 33.2}, {"member": "4 further water molecules", "ωB97M-V": 37.9, "PBE0-D3(BJ)": 36.1, "r²SCAN-D4": 24.4, "LC-ωPBE-D3(BJ)": 47.6, "ωB97M-V in C-PCM": 28.3}, {"member": "6 further water molecules", "ωB97M-V": 32.3, "PBE0-D3(BJ)": 29.9, "r²SCAN-D4": 20.5, "LC-ωPBE-D3(BJ)": 33.5, "ωB97M-V in C-PCM": 34.8}], "agreement": {"margin": 4.0, "all methods": {"on_each_member's_sign": {"agree": 6, "disagree": 0}, "on_each_pair's_order": {"agree": 6, "disagree": 2, "too_close_to_tell": 7}}, "PBE0-D3(BJ) against ωB97M-V": {"on_each_member's_sign": {"agree": 6, "disagree": 0}, "on_each_pair's_order": {"agree": 10, "disagree": 0, "too_close_to_tell": 5}, "mean_difference": 0.9, "mean_absolute_difference_as_percent_of_the_mean_size": 7.7, "mean_absolute_difference_in_changes_between_members_as_percent_of_their_mean_size": 39.7}, "r²SCAN-D4 against ωB97M-V": {"on_each_member's_sign": {"agree": 6, "disagree": 0}, "on_each_pair's_order": {"agree": 10, "disagree": 0, "too_close_to_tell": 5}, "mean_difference": -11.0, "mean_absolute_difference_as_percent_of_the_mean_size": 33.7, "mean_absolute_difference_in_changes_between_members_as_percent_of_their_mean_size": 25.5}, "LC-ωPBE-D3(BJ) against ωB97M-V": {"on_each_member's_sign": {"agree": 6, "disagree": 0}, "on_each_pair's_order": {"agree": 10, "disagree": 0, "too_close_to_tell": 5}, "mean_difference": 8.47, "mean_absolute_difference_as_percent_of_the_mean_size": 25.8, "mean_absolute_difference_in_changes_between_members_as_percent_of_their_mean_size": 39.7}, "ωB97M-V in C-PCM against ωB97M-V": {"on_each_member's_sign": {"agree": 6, "disagree": 0}, "on_each_pair's_order": {"agree": 7, "disagree": 1, "too_close_to_tell": 7}, "mean_difference": -2.52, "mean_absolute_difference_as_percent_of_the_mean_size": 11.1, "mean_absolute_difference_in_changes_between_members_as_percent_of_their_mean_size": 66.7}, "CCSD(T) against ωB97M-V": {"on_each_member's_sign": {"agree": 3, "disagree": 0}, "on_each_pair's_order": {"agree": 3, "disagree": 0}, "mean_difference": 4.37, "mean_absolute_difference_as_percent_of_the_mean_size": 14.3, "mean_absolute_difference_in_changes_between_members_as_percent_of_their_mean_size": 32.0}}}]}